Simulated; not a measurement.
{"material": "P4₃2₁2 SiO₂(100) on P-3m1 Ge₂Sb₂Te₅(0001)", "family": "junctions of semiconductors and insulators", "design": {"substrate": "Ge2Sb2Te5", "film": "SiO2 P4_32_12", "fit": 1}, "method": "One abrupt interface between two stoichiometric slabs in vacuum, at 0 K, with the film strained to the substrate. Indices are on the axes of each space group's standard setting. Each crystal was relaxed beforehand in r²SCAN+rVV10 in VASP. The learned potential PET-MAD ranked its faces and endings, and with D3 chose the arrangement, and but for magnetic metals and some other magnets set the film's thinning and inner displacements and each slab's far face, which DFT holds as they are. r²SCAN+rVV10 in our DFT code (PAW, 480 eV, dipole correction) relaxed up to 6 Å on each side of the interface, and the same atoms of each slab alone, for up to three pairs of endings. The values are those of the pair with the highest work of separation less the cost of its two cuts, which is the potential's less what the bare slabs gain in DFT. Band edges are those of the unstrained bulk crystals in HSE06, plus any spin–orbit shift from r²SCAN in VASP, lined up by the atoms' potentials in each slab's middle, and followed to the interface along any field there.", "check_against_measurements": {"summary": "The valence offsets were compared with published measurements on 103 pairs, whatever face was measured, and the conduction offsets on 40, many of them derived from measured gaps. They were 0.91 and 0.93 eV off (root mean square). Half of the valence offsets were within 0.38 eV, but 19 missed by over 1 eV, and the worst by 3.9 eV. Sorted afterwards, those with a face that is said to be made neutral by a partly filled plane, or with a warning of a field, did no better than predicting no change, and those with a gap of over 6 eV were about 1.2 eV off. The work and the dipole are unchecked. About a fifth of the library was added after this comparison: most of its magnets, ordered alloys and semimetals, every crystal of over 24 atoms, and those with Pr, Nd or a noble gas.", "properties": {"valence offset": {"bar": "missed, with a mean error in a change of 0.92 eV, against a bar of 0.35 and 1.76 for predicting no change", "least_change_taken_as_resolved": "0.95 eV"}, "conduction offset": {"bar": "missed, with a mean error in a change of 0.70 eV, against a bar of 0.35 and 1.42 for predicting no change", "least_change_taken_as_resolved": "0.95 eV"}}}, "warnings": ["Spin–orbit coupling may close or invert Ge₂Sb₂Te₅'s gap, which these edges don't allow for, so they may be out by a few tenths of an eV.", "Ge₂Sb₂Te₅ is a small ordered cell, which stands for a crystal whose mixed atoms are usually disordered. Its gap and band edges may differ from a random one's by a few tenths of an eV.", "Only those faces of SiO₂ that have small cells were tried, so it may have one of lower energy.", "This form of SiO₂ is keatite, and not cristobalite.", "Nothing tests how far the two crystals would react in time, or whether this interface could be grown. Other faces, endings or oxygen contents can give very different values."], "caution": "Some of these results are doubtful; see the notes after them.", "substrate": {"formula": "Ge2Sb2Te5", "space_group": "P-3m1", "lattice_lengths_A": [4.243, 4.243, 17.33], "face": "(0001)", "cells_in_the_ending": 1, "outer_planes_before_relaxing": "Te, Sb at 1.7 Å", "on_the_relaxed_bare_face": "each element's outermost atom lies at a depth of 0.0 Å for Te, 1.7 Å for Sb and 5.4 Å for Ge", "hse06_gap_eV": 0.33, "r2scan_rvv10_gap_without_spin_orbit_coupling_eV": 0.37, "spin_orbit_coupling_included": true, "bare_ionisation_energy_eV": 4.69, "bare_electron_affinity_eV": 4.36}, "film": {"formula": "SiO2", "space_group": "P4_32_12", "lattice_lengths_A": [7.518, 7.518, 8.595], "face": "(100)", "cells_in_the_ending": 1, "outer_planes_before_relaxing": "SiO, SiO₄ at 0.6 Å, SiO at 1.0 Å, SiO at 2.1 Å", "on_the_relaxed_bare_face": "each element's outermost atom lies at a depth of 0.0 Å for O and 0.9 Å for Si", "note": "The lattice lengths are the unstrained crystal's, and the bare levels the strained film's.", "hse06_gap_eV": 7.59, "r2scan_rvv10_gap_without_spin_orbit_coupling_eV": 6.26, "spin_orbit_coupling_included": false, "bare_ionisation_energy_eV": 9.73, "bare_electron_affinity_eV": 2.14}, "fit": "1 cell of SiO₂(100) on 4 of Ge₂Sb₂Te₅(0001), with [010] along [1-100], in 62.4 Å² and 162 atoms; the film is strained by −1.3% and −2.2% in the plane and +0.8% along its normal", "values": {"valence_offset_eV": -3.55, "conduction_offset_eV": 3.71, "work_of_separation_J_per_m2": 0.52, "shortest_distance_across_A": 2.17, "interface_dipole_eV": 1.49, "alignment": "straddling (type I), with the lower conduction edge in Ge₂Sb₂Te₅ and the higher valence edge in Ge₂Sb₂Te₅"}, "standard_errors": {}, "definitions": {"valence_offset_eV": "The film's valence edge less the substrate's.", "conduction_offset_eV": "The film's conduction edge less the substrate's.", "work_of_separation_J_per_m2": "The energy to part the interface into two relaxed slabs, with the film still strained.", "shortest_distance_across_A": "The shortest distance between an atom of the substrate and one of the film.", "interface_dipole_eV": "How far joining raises the film's levels against the substrate's, from where a common vacuum level puts them."}, "search": ["the learned potential PET-MAD, with D3's dispersion, relaxed 48 placings of 3 pairs of endings, and has a work of separation of 0.54 J/m² for this one", "Ge₂Sb₂Te₅ ends, before relaxing and in one cell of its face, in Te, Sb at 1.7 Å", "SiO₂ ends, before relaxing and in one cell of its face, in SiO, SiO₄ at 0.6 Å, SiO at 1.0 Å, SiO at 2.1 Å", "SiO₂ is chiral, and the search may have laid it in either hand"], "other_endings": ["in the same DFT with SiO₂ ending in SiO, SiO₄ at 0.5 Å, SiO at 1.0 Å, SiO at 1.9 Å, which ranks 0.16 J/m² behind: valence offset −3.84 eV, conduction offset +3.41 eV, dipole +2.35 eV and work of separation 0.43 J/m², with a bare ionisation energy of 10.89 eV for SiO₂ and O–Te nearest across (its joined cell's furthest atom, of O, moved 0.87 Å; less sure, for states deep in a bare slab's gap and a rearranged bare slab)", "in the same DFT with SiO₂ ending in O, SiO at 1.4 Å, SiO₃ at 1.9 Å, SiO at 2.3 Å (the cut goes through a plane of Si₂O₄, and leaves it partly filled, with O), which ranks 0.85 J/m² behind: valence offset −5.81 eV, conduction offset +1.45 eV, dipole +2.02 eV and work of separation 0.02 J/m², with a bare ionisation energy of 12.52 eV for SiO₂ and Si–Te nearest across (its joined cell's furthest atom, of O, moved 0.74 Å; less sure, for a field in a slab, states deep in a bare slab's gap and a rearranged bare slab)"], "bonding": "shortest distance across 2.17 Å (O–Te, the film's atom first); contacts within 1.17 times their covalent radii and 0.7 Å of both atoms' shortest: O–Te 1.6 per nm² at 2.17 Å, Si–Te 3.2 per nm² at 2.52–2.58 Å", "structure": {"cell_A": [[0.0, 7.35, 0.0], [-8.487, 0.0, 0.0], [0.0, 0.0, 64.8]], "symbols": "Te Sb Te Ge Te Ge Te Sb Te Te Sb Te Ge Te Ge Te Sb Te Te Sb Te Ge Te Ge Te Sb Te Te Sb Te Ge Te Ge Te Sb Te Te Sb Te Ge Te Ge Te Sb Te Te Sb Te Ge Te Ge Te Sb Te Te Sb Te Ge Te Ge Te Sb Te Te Sb Te Ge Te Ge Te Sb Te O Si O O Si O O Si O O Si O O Si O O Si O O Si O O Si O O Si O O Si O O Si O O Si O O Si O O Si O O Si O O Si O O Si O O Si O O Si O O Si O O Si O O Si O O Si O O Si O O Si O O Si O O Si O O Si O O Si O O Si O", "substrate_atoms": 72, "positions_from_the_learned_potential_A": [[-2.12, 1.23, 6.76], [-4.24, 0.0, 8.47], [-4.24, 2.45, 10.48], [-2.12, 1.22, 12.14], [-4.24, -0.0, 13.86], [-4.24, 2.45, 15.58], [-2.12, 1.22, 17.24], [-4.24, -0.0, 19.27], [-4.24, 2.45, 20.97], [-2.12, 1.22, 24.08], [-4.24, -0.0, 25.78], [-4.24, 2.45, 27.81], [-2.12, 1.22, 29.47], [-4.24, -0.0, 31.19], [-4.24, 2.45, 32.91], [-2.09, 1.25, 34.54], [-4.42, 0.31, 36.68], [-4.25, 2.6, 38.59], [-4.24, 4.9, 6.76], [-6.36, 3.68, 8.47], [-6.36, 6.13, 10.48], [-4.24, 4.9, 12.14], [-6.36, 3.67, 13.86], [-6.36, 6.12, 15.58], [-4.24, 4.9, 17.24], [-6.36, 3.67, 19.27], [-6.36, 6.12, 20.97], [-4.24, 4.9, 24.08], [-6.36, 3.67, 25.78], [-6.36, 6.12, 27.81], [-4.24, 4.9, 29.47], [-6.36, 3.67, 31.19], [-6.36, 6.12, 32.91], [-4.23, 4.87, 34.61], [-6.13, 3.82, 36.63], [-6.29, 6.24, 38.31], [-6.36, 1.23, 6.76], [-8.48, 0.0, 8.47], [-8.48, 2.45, 10.48], [-6.36, 1.22, 12.14], [0.0, 0.0, 13.86], [0.0, 2.45, 15.58], [-6.36, 1.22, 17.24], [0.0, 0.0, 19.27], [0.0, 2.45, 20.97], [-6.36, 1.22, 24.08], [0.0, 0.0, 25.78], [0.0, 2.45, 27.81], [-6.36, 1.22, 29.47], [0.0, 0.0, 31.19], [0.0, 2.45, 32.91], [-6.43, 1.25, 34.52], [-8.37, 7.3, 36.54], [-8.38, 2.37, 38.25], [-8.48, 4.9, 6.76], [-2.12, 3.68, 8.47], [-2.12, 6.13, 10.48], [0.0, 4.9, 12.14], [-2.12, 3.67, 13.86], [-2.12, 6.12, 15.58], [0.0, 4.9, 17.24], [-2.12, 3.67, 19.27], [-2.12, 6.12, 20.97], [0.0, 4.9, 24.08], [-2.12, 3.67, 25.78], [-2.12, 6.12, 27.81], [0.0, 4.9, 29.47], [-2.12, 3.67, 31.19], [-2.12, 6.12, 32.91], [-0.01, 4.85, 34.61], [-2.19, 3.49, 36.54], [-2.32, 6.26, 38.03], [-3.27, 2.87, 58.04], [-6.48, 1.66, 57.2], [-5.83, 3.05, 57.09], [-5.69, 0.41, 57.71], [-5.3, 6.41, 56.79], [-6.92, 5.96, 56.47], [-4.64, 5.21, 57.6], [-4.21, 3.68, 57.15], [-7.98, 1.49, 56.75], [-4.04, 7.06, 55.88], [-8.46, 5.44, 55.9], [-0.39, 3.87, 56.19], [-3.91, 3.75, 55.53], [-0.42, 2.33, 55.64], [-1.82, 1.5, 55.52], [-1.36, 6.34, 56.03], [-2.49, 7.34, 55.29], [-8.12, 5.49, 54.36], [-8.09, 2.21, 54.23], [-4.5, 3.79, 54.04], [-5.5, 2.54, 53.74], [-5.38, 5.16, 53.92], [-6.77, 5.91, 53.59], [-2.67, 7.22, 53.66], [-6.5, 0.15, 53.71], [-6.82, 1.69, 53.33], [-3.23, 3.73, 53.03], [-7.33, 5.37, 52.21], [-2.38, 0.16, 52.05], [-1.93, 1.68, 51.86], [-7.11, 1.78, 51.75], [-2.35, 3.22, 51.74], [-0.99, 4.04, 51.58], [-1.08, 6.65, 51.71], [-0.17, 5.39, 51.31], [-3.6, 7.16, 51.07], [-3.29, 3.41, 50.46], [-6.7, 1.7, 50.2], [-5.82, 2.98, 49.79], [-5.89, 0.36, 49.91], [-4.52, 6.9, 49.78], [-8.23, 5.48, 49.77], [-4.9, 5.36, 49.71], [-4.49, 3.83, 49.48], [-8.04, 1.66, 49.31], [-3.78, 0.0, 48.42], [-0.24, 5.21, 48.26], [-0.69, 3.69, 48.08], [-4.01, 3.59, 47.96], [-0.28, 2.16, 47.96], [-1.64, 1.34, 47.79], [-1.54, 6.08, 47.92], [-2.45, 7.34, 47.52], [-7.5, 5.55, 47.28], [-7.83, 1.96, 46.66], [-4.41, 3.67, 46.41], [-5.3, 2.4, 46.0], [-5.21, 5.02, 46.12], [-6.59, 5.82, 45.99], [-2.87, 7.24, 45.98], [-6.21, 0.02, 45.92], [-6.62, 1.55, 45.69], [-3.07, 3.7, 45.52], [-7.32, 5.24, 44.69], [-2.3, 0.13, 44.49], [-1.86, 1.66, 44.33], [-7.12, 1.88, 44.18], [-2.38, 3.17, 44.16], [-1.08, 4.06, 43.92], [-0.95, 6.65, 44.2], [-0.13, 5.34, 43.76], [-3.46, 7.07, 43.46], [-3.39, 3.14, 42.9], [-6.7, 1.56, 42.66], [-5.81, 2.7, 41.97], [-5.96, 0.14, 42.72], [-4.63, 6.67, 42.42], [-8.06, 5.38, 42.24], [-4.98, 5.13, 42.49], [-4.52, 3.7, 41.88], [-7.99, 1.32, 41.68], [-4.13, 7.11, 40.91], [-0.48, 5.02, 40.95], [-0.96, 3.46, 41.13], [-4.03, 3.86, 40.36], [-0.59, 1.99, 40.72], [-1.9, 1.08, 40.61], [-1.87, 5.84, 41.28], [-2.6, 6.98, 40.44], [-8.41, 5.31, 39.52]], "relaxed_positions_A": [[-2.12, 1.23, 6.76], [-4.24, 0.0, 8.47], [-4.24, 2.45, 10.48], [-2.12, 1.22, 12.14], [-4.24, 0.0, 13.86], [-4.24, 2.45, 15.58], [-2.12, 1.22, 17.24], [-4.24, 0.0, 19.27], [-4.24, 2.45, 20.97], [-2.12, 1.22, 24.08], [-4.24, 0.0, 25.78], [-4.24, 2.45, 27.81], [-2.12, 1.22, 29.47], [-4.24, 0.0, 31.19], [-4.24, 2.45, 32.91], [-2.09, 1.23, 34.56], [-4.39, 0.3, 36.71], [-4.22, 2.67, 38.64], [-4.24, 4.9, 6.76], [-6.36, 3.68, 8.47], [-6.36, 6.13, 10.48], [-4.24, 4.9, 12.14], [-6.36, 3.67, 13.86], [-6.36, 6.12, 15.58], [-4.24, 4.9, 17.24], [-6.36, 3.67, 19.27], [-6.36, 6.12, 20.97], [-4.24, 4.9, 24.08], [-6.36, 3.67, 25.78], [-6.36, 6.12, 27.81], [-4.24, 4.9, 29.47], [-6.36, 3.67, 31.19], [-6.36, 6.12, 32.91], [-4.22, 4.88, 34.65], [-6.1, 3.84, 36.65], [-6.3, 6.25, 38.35], [-6.36, 1.23, 6.76], [-8.48, 0.0, 8.47], [-8.48, 2.45, 10.48], [-6.36, 1.22, 12.14], [0.0, 0.0, 13.86], [0.0, 2.45, 15.58], [-6.36, 1.22, 17.24], [0.0, 0.0, 19.27], [0.0, 2.45, 20.97], [-6.36, 1.22, 24.08], [0.0, 0.0, 25.78], [0.0, 2.45, 27.81], [-6.36, 1.22, 29.47], [0.0, 0.0, 31.19], [0.0, 2.45, 32.91], [-6.43, 1.23, 34.51], [-8.35, 7.33, 36.57], [-8.35, 2.38, 38.29], [-8.48, 4.9, 6.76], [-2.12, 3.68, 8.47], [-2.12, 6.13, 10.48], [0.0, 4.9, 12.14], [-2.12, 3.67, 13.86], [-2.12, 6.12, 15.58], [0.0, 4.9, 17.24], [-2.12, 3.67, 19.27], [-2.12, 6.12, 20.97], [0.0, 4.9, 24.08], [-2.12, 3.67, 25.78], [-2.12, 6.12, 27.81], [0.0, 4.9, 29.47], [-2.12, 3.67, 31.19], [-2.12, 6.12, 32.91], [0.0, 4.89, 34.6], [-2.22, 3.45, 36.52], [-2.3, 6.24, 38.08], [-3.28, 2.87, 58.07], [-6.49, 1.66, 57.23], [-5.83, 3.06, 57.11], [-5.69, 0.41, 57.74], [-5.3, 6.42, 56.82], [-6.93, 5.96, 56.5], [-4.65, 5.21, 57.63], [-4.21, 3.68, 57.18], [-7.98, 1.49, 56.78], [-4.04, 7.07, 55.9], [-8.46, 5.44, 55.93], [-0.39, 3.88, 56.22], [-3.91, 3.75, 55.56], [-0.43, 2.34, 55.67], [-1.82, 1.51, 55.55], [-1.37, 6.35, 56.06], [-2.49, 7.35, 55.31], [-8.12, 5.5, 54.38], [-8.09, 2.22, 54.25], [-4.5, 3.79, 54.07], [-5.5, 2.55, 53.77], [-5.38, 5.16, 53.95], [-6.78, 5.91, 53.62], [-2.68, 7.22, 53.69], [-6.5, 0.15, 53.74], [-6.82, 1.7, 53.36], [-3.24, 3.73, 53.05], [-7.33, 5.37, 52.24], [-2.38, 0.17, 52.08], [-1.94, 1.69, 51.89], [-7.11, 1.78, 51.78], [-2.35, 3.23, 51.77], [-0.99, 4.04, 51.6], [-1.08, 6.65, 51.73], [-0.17, 5.39, 51.34], [-3.6, 7.16, 51.1], [-3.29, 3.42, 50.48], [-6.71, 1.71, 50.23], [-5.83, 2.99, 49.82], [-5.89, 0.36, 49.94], [-4.52, 6.91, 49.8], [-8.23, 5.49, 49.8], [-4.91, 5.36, 49.74], [-4.5, 3.84, 49.51], [-8.04, 1.67, 49.33], [-3.78, 0.01, 48.45], [-0.24, 5.22, 48.29], [-0.69, 3.7, 48.11], [-4.01, 3.6, 47.99], [-0.28, 2.16, 47.99], [-1.64, 1.35, 47.82], [-1.54, 6.09, 47.95], [-2.45, 7.35, 47.55], [-7.51, 5.56, 47.31], [-7.83, 1.96, 46.69], [-4.41, 3.68, 46.44], [-5.3, 2.4, 46.03], [-5.21, 5.03, 46.14], [-6.59, 5.83, 46.02], [-2.87, 7.25, 46.0], [-6.21, 0.03, 45.95], [-6.62, 1.55, 45.72], [-3.08, 3.71, 45.55], [-7.32, 5.25, 44.72], [-2.3, 0.14, 44.52], [-1.86, 1.67, 44.36], [-7.13, 1.88, 44.21], [-2.39, 3.17, 44.19], [-1.09, 4.07, 43.94], [-0.95, 6.66, 44.22], [-0.13, 5.34, 43.79], [-3.47, 7.1, 43.48], [-3.41, 3.13, 42.94], [-6.72, 1.57, 42.68], [-5.84, 2.73, 42.02], [-5.96, 0.17, 42.73], [-4.63, 6.69, 42.45], [-8.06, 5.37, 42.27], [-4.98, 5.15, 42.55], [-4.54, 3.72, 41.93], [-8.01, 1.34, 41.71], [-4.13, 7.11, 40.93], [-0.49, 5.02, 40.98], [-0.99, 3.47, 41.15], [-4.06, 3.9, 40.42], [-0.6, 2.0, 40.73], [-1.91, 1.08, 40.61], [-1.88, 5.86, 41.33], [-2.6, 6.98, 40.47], [-8.42, 5.32, 39.55]], "largest_force_eV_per_A": 0.02}, "notes_on_the_results": {"warnings": ["Alone, the slab of SiO₂ has states deep in its gap, as a face that isn't fully reconstructed does. Its bare levels, the dipole and the work may therefore be far from a real surface's, and so may the line-up where the crystals hardly bond.", "Alone, the slab of SiO₂ has rearranged, moving an atom of O by 2.4 Å. Its bare levels are that slab's, and the work is measured against it."]}, "run_times": ["structure search with the learned potential PET-MAD and D3 (162 atoms): 868 s on 16 vCPUs (AMD EPYC).", "r²SCAN+rVV10 potentials and edges of a bulk crystal in our DFT code, 2 runs (9 to 36 atoms): 9 to 17 s each on 16 vCPUs (AMD EPYC, Intel Xeon).", "HSE06 band edges of a bulk crystal in our DFT code (9 atoms): 17 s on 16 vCPUs (AMD EPYC).", "HSE06 band edges of a bulk crystal in our DFT code (36 atoms): 9 s on 60 vCPUs (AMD EPYC).", "r²SCAN+rVV10 relaxation of a slab in our DFT code, 7 runs (72 to 162 atoms): 48 to 595 s each on 16 vCPUs (AMD EPYC, Intel Xeon).", "r²SCAN+rVV10 single point of a slab in our DFT code, 7 runs (72 to 162 atoms): 67 to 1,183 s each on 16 vCPUs (Intel Xeon)."]}